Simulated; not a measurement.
{"title": "Diffusion of Ge through WC, as an interstitial", "series": ["Ge in conducting carbides, between the sites", "Guests in WC, between the sites"], "method": "Plane-wave PAW DFT in our DFT code, in a neutral periodic cell of the ideal crystal, of fixed size, at 0 K, with no zero-point energy or spin–orbit coupling. The learned potential PET-OMat-S 1.0 proposed starting structures, and gives none of the values. r²SCAN relaxed them with quicker settings: a 2×2×2 k-mesh, a smearing of 0.2 eV, coarser grids, larger cores for a host's late metals, and plane waves that fade out around 390 eV. r²SCAN's energies are single points at those structures, on a 6×6×6 mesh (interpolated from a coarser one) with that cutoff at 390 eV and a search for lower electronic and magnetic states, and are extrapolated from a smearing of 0.1 eV to none. PBEsol, RPBE and optB86b-vdW gave single points on the coarse mesh, with spin only where r²SCAN has moments and with those structures stretched to each one's own lattice, and take r²SCAN's correction for the mesh.", "search": "The potential found 13 forms and tried 105 paths between them. r²SCAN then made 26 relaxations, screened the saddles that could matter by single points, and made 15 climbing-image elastic bands, from bent starts. No saddle's vibrations were calculated. The search lets the guest push out a host atom that stays near, but adds no other defect to the ideal crystal. This is diffusion through the perfect lattice, while in a real film grain boundaries are often much faster.", "definitions": "The migration barrier is the highest saddle of the lowest path found on which the guest can travel without end, over the defect's lowest form. The highest saddle over the guest's own element is the solution energy plus the barrier. The guest comes from diamond-cubic Ge. The host's formation energy takes its carbon from diamond. A relaxation volume is by how much the defect would swell the crystal at a fixed shape (which the bulk modulus also assumes), and directions are on the conventional cell's three axes.", "known_errors": "Interstitials' barriers in compounds haven't been checked against measurements. In tests, a final mesh 1.6 times as dense moved 9 barriers by 0.01 eV on average (0.4% of their size, and 0.03 eV at most), and 21 vacancies' formation energies by 0.03 eV on average (1.4% of their size, and 0.13 eV at most). Cells of twice the size moved 14 barriers by 0.09 eV on average (3.0% of their size, and 0.39 eV at most), and 12 vacancies' formation energies by 0.07 eV on average (2.3% of their size, and 0.29 eV at most). VASP in our DFT code's place moved 7 barriers by 0.01 eV on average (0.3% of their size, and 0.02 eV at most), and 4 vacancies' formation energies by 0.01 eV on average (0.3% of their size, and 0.02 eV at most). The search can miss a lower path or form. Of 53 routes that a test searched again, twice as hard and with other potentials, 4 ended with a saddle or a resting form over 0.1 eV lower, and 2 with one that much higher, by up to 23% of the barrier. ", "host": {"name": "WC", "structure": "WC type", "space_group": "P-6m2 (187)", "r²SCAN lattice constants, Å": [2.913, 2.913, 2.836], "r²SCAN bulk modulus, GPa": 404, "supercell": "128 sites, at least 11.34 Å from their images", "formation energy, eV per atom": {"r²SCAN": -0.23, "PBEsol": -0.25, "RPBE": -0.2, "optB86b-vdW": -0.25}, "r²SCAN mean Bader charges, e": {"W": 1.49, "C": -1.49}, "r²SCAN chemical potentials, in eV from the pure elements'": {"W-rich": {"W": 0.0, "C": -0.46}, "C-rich": {"W": -0.46, "C": 0.0}}}, "values": {"migration barrier, eV": {"r²SCAN": 1.57, "PBEsol": 1.58, "RPBE": 1.46, "optB86b-vdW": 1.54}, "solution energy, eV": {"r²SCAN": 9.1, "PBEsol": 8.57, "RPBE": 8.84, "optB86b-vdW": 8.8}, "highest saddle over the guest's own element, eV": {"r²SCAN": 10.68, "PBEsol": 10.15, "RPBE": 10.3, "optB86b-vdW": 10.34}, "directions": "That barrier is for travel within the (0 0 1) plane or any equivalent.", "migration barrier in all three dimensions (an upper bound), eV": {"r²SCAN": 4.93, "PBEsol": 5.36, "RPBE": 4.81, "optB86b-vdW": 5.0}, "with the guest never resting on a host atom's site": {"lowest such form over the lowest of all, eV": {"r²SCAN": 0.07, "PBEsol": 0.46, "RPBE": 0.28, "optB86b-vdW": 0.34}, "migration barrier from that form, eV": {"r²SCAN": 4.79, "PBEsol": 4.81, "RPBE": 4.41, "optB86b-vdW": 4.56}}, "agreement": "r²SCAN, PBEsol, RPBE and optB86b-vdW put the migration barrier from 1.46 to 1.58 eV, a spread of 8% of r²SCAN's value."}, "rates": {"about": "Each is log₁₀ of a rate in s⁻¹, as ν exp(−E/kT) with that functional's energy. ν is 5.8 THz, the frequency in a sine-shaped well of the limiting hop's r²SCAN height, length and mass. That leaves out the entropy and the number of equivalent hops, which can add two or more decades, and an error of 0.1 eV is 0.75 decades at 400 °C.", "one interstitial's passages over the highest saddle": {"100 °C": {"r²SCAN": -8.5, "PBEsol": -8.6, "RPBE": -6.9, "optB86b-vdW": -8.0}, "400 °C": {"r²SCAN": 1.0, "PBEsol": 0.9, "RPBE": 1.8, "optB86b-vdW": 1.2}, "800 °C": {"r²SCAN": 5.4, "PBEsol": 5.3, "RPBE": 5.9, "optB86b-vdW": 5.5}}}, "the lowest form, in r²SCAN": {"form": "The guest is on a site of C, 0.15 Å from its centre. An atom of C (2.0 Å from the guest) lies off the sites, 1.6 Å from an atom of C.", "guest's nearest atoms' distances, Å": {"C": [1.99], "W": [2.28, 2.28, 2.4, 2.4, 2.4, 2.4]}, "guest's Bader charge, e": -0.17, "guest's Bader volume, Å³": 11.0, "guest's moment, μB": 0.0, "relaxation volume, Å³": 15.4, "atoms around the guest (x y z from it, Å)": "C 1.72 -1.00 0.00; W -1.46 0.84 1.53; W -1.46 0.84 -1.53; W 1.66 0.84 -1.51; W 1.66 0.84 1.51; W 0.11 -1.86 -1.51; W 0.11 -1.86 1.51; C -1.36 2.46 0.00; C -2.82 -0.05 0.00; C 0.12 -0.07 2.86; C 0.12 -0.07 -2.86; C 1.60 2.45 0.00; C -1.32 -2.62 0.00; C 3.05 -0.10 0.00; C 1.61 -2.59 0.00"}, "the highest saddle, in r²SCAN": {"on a hop in which": "an atom of C moves 1.75 Å and the guest moves 1.61 Å", "guest's nearest atoms' distances, Å": {"C": [2.09, 2.09, 2.1], "W": [2.27, 2.27, 2.31, 2.31, 2.68, 2.68]}, "guest's Bader charge, e": 0.14, "guest's Bader volume, Å³": 10.3, "guest's moment, μB": 0.0, "relaxation volume, Å³": 16.5, "atoms around the guest (x y z from it, Å)": "C -1.99 0.61 0.00; C 0.79 1.94 0.00; C -0.46 -2.05 0.00; W 1.08 -1.28 1.54; W 1.08 -1.28 -1.54; W -0.59 1.55 1.61; W -0.59 1.55 -1.61; W -1.94 -1.14 1.45; W -1.94 -1.14 -1.45; C 1.00 0.57 2.85; C 1.00 0.57 -2.85; C -0.42 3.10 0.00; C 2.47 -2.00 0.00; W 2.45 1.44 1.42; W 2.45 1.44 -1.42"}, "path": {"about": "Energies here are r²SCAN's with the quicker settings, over form A, which is the lowest with the final ones. These hops can be repeated without end, and each round advances the guest by 2.91 Å along [1 1 0] on average.", "forms": {"A": {"energy, eV": 0.0, "form": "The guest is on a site of C, 0.15 Å from its centre. An atom of C (2.0 Å from the guest) lies off the sites, 1.6 Å from an atom of C."}, "B": {"energy, eV": 0.07, "form": "The guest lies off the sites, 1.68 Å from the nearest."}}, "hops": [{"from": "A", "to": "B", "in which": "an atom of C moves 1.75 Å and the guest moves 1.61 Å", "top, eV": 1.59}, {"from": "B", "to": "A", "in which": "an atom of C moves 1.75 Å and the guest moves 1.61 Å", "top, eV": 1.59}]}, "run_times": ["r²SCAN relaxation of the perfect supercell, in our DFT code (128 atoms): 47 s on 16 vCPUs (AMD EPYC).", "r²SCAN single points at the full cutoff, on the fine mesh with a search for lower electronic states, and on the coarse mesh, in our DFT code, 6 runs (128 to 129 atoms): 577 to 1,749 s each on 16 vCPUs (AMD EPYC, AMD EPYC 9755, Intel Xeon).", "single points in PBEsol, RPBE, optB86b-vdW, in our DFT code, 2 runs (128 to 129 atoms): 96 to 611 s each on 8 vCPUs (AMD EPYC).", "relaxations of a reference crystal or molecule in each functional, in our DFT code, 8 runs (1 to 8 atoms): 4 to 17 s each on 8 vCPUs (AMD EPYC).", "a search for forms and paths with the learned potential PET-OMat-S 1.0, which only proposes structures (129 atoms): 2,533 s on 8 vCPUs (Intel Xeon).", "a stretch of the search for the lowest path, which is many r²SCAN relaxations and elastic bands, in our DFT code, 4 runs (129 atoms): 1,630 to 4,770 s each on 16 vCPUs (AMD EPYC, Intel Xeon)."]}